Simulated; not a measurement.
{"formula": "BaGa2Ge2", "space_group": "P-3m1", "property": "Bader charges", "method": {"name": "r²SCAN, with Bader's analysis of the density", "program": "our DFT code", "known_error": "In our tests on over 100 crystals, our DFT code's and VASP's mean charges of an element differed by 0.01 e in the median, and by about 0.3 e at most, in perchlorates, where our DFT code's match a calculation with all the electrons."}, "notes": ["A Bader charge is not an oxidation state: in a salt it's usually smaller, and in an alloy it also counts how the atoms share the space.", "Our own script averages the atoms' charges, and gives any maximum of the density on a bond between two like atoms of a non-metal or metalloid to those atoms.", "Electrons between the atoms, as in an electride, count as an atom's unless the density has a maximum there."], "caution": "The crystal's structure or ground state is in some doubt; see the notes after the results.", "structure": {"cell": {"a": 4.307, "c": 7.74}, "sites": [["Ba", "1a", 0, 0, 0], ["Ga", "2d", "1/3", "2/3", 0.3683], ["Ge", "2d", "1/3", "2/3", 0.7143]], "relaxed_in": "r²SCAN", "starting_structure": "a guess, made by putting other elements into a known structure and scaling its cell"}, "values": {"mean_charges_e": {"Ba": 1.23, "Ga": 0.28, "Ge": -0.89}, "mean_basin_volumes_Å3": {"Ba": 27.9, "Ga": 20.0, "Ge": 28.2}}, "ground_state": {"method": "r²SCAN", "program": "our DFT code", "energy_above_hull_meV_per_atom": 93, "magnetic_order": "none"}, "notes_on_the_results": {"notes": ["The remaining notes are on the crystal's structure and ground state.", "The crystal lies 93 meV per atom above another structure of this formula, one built by analogy with a form of BaAl₂Ge₂, in space group Pnma."]}, "run_times": {"this_property": ["Our DFT code, r²SCAN single point with Bader charges (5 atoms, 972 k-points): 10 s on 4 vCPUs (AMD EPYC)."]}}